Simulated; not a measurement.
{"property": "ideal tensile strength", "host": "Ge", "host_structure": "hexagonal-diamond", "load": "tension along [2 -1 -1 0]", "series": ["Ideal strengths of hexagonal-diamond Ge", "The ideal strength of hexagonal-diamond crystals in tension along [2 -1 -1 0]"], "definition": "The crystal is stretched along [2 -1 -1 0], which is z, with its atoms and the other five stresses relaxed. The x axis is along [0 0 0 1]. The ideal strength is the first peak of the true stress against the engineering strain, along a path that keeps the cell's periodicity and the symmetry that the load leaves. It is an upper bound for a crystal with no defects, and real ones usually fail far below it.", "method": "r²SCAN, PBEsol and RPBE each relaxed the crystal and followed its own path, in VASP 6.6.1 (a patched build), in a cell of 4 atoms with 1,152 k-points and Gaussian smearing of 0.1 eV. All values are from plane waves to 600 eV and the PAW dataset Ge_d_GW. Stresses were corrected for the basis's Pulay stress. An optimiser of ours relaxed whatever the load's symmetry leaves free, until what was left should change the stress by about 1% or 0.02 GPa, though a point, even the peak, can be some 6% high where the crystal is about to give way. The highest point was then nudged, within that symmetry, and relaxed again more tightly. A fall of under 2% or 0.03 GPa isn't counted as a peak. The peak is the highest calculated point, so its strain can be off by half a step, and its stress can be about 2% low. HSE06 is a single point at r²SCAN's peak, on 81 k-points. Its stress is the slope of its energy along that path, with r²SCAN's change to the finer mesh added, so it only estimates its own peak. The runs had no spin, and at the highest stress a start from parallel moments found no lower state. r²SCAN's path was tested near its highest stress, and further back if it was unstable there. The test took the phonons by finite displacements (Phonopy), at the 8 wavevectors of a supercell of 32 atoms with 32 k-points, and long waves in every direction from the elastic constants under that stress. It misses instabilities at other wavevectors, and any that has healed by that strain. Wavevectors are in the conventional cell's reciprocal vectors. Gaps are those on the k-mesh. There is no spin–orbit coupling, zero-point motion or temperature.", "known_errors": "On the cases calculated so far, the main method missed its check against published measurements, most of them taken from abstracts or at second hand: the limit in tension should be at least the strength of the best whiskers, nanowires and sheets, and was 2.4 times that at the median of 31 axes. But it was over 10% below in 5, mostly fcc metals along [1 1 0], whose measurements are themselves doubtful. Over all, the order was right in 84% of the pairs whose measurements differ by over 30%. In a sample of cases, a finer k-mesh with less smearing moved most peaks by under 1%, but several metals' by up to 7%. Where a curve pauses, the mesh can also decide whether that pause counts as the first peak, and so change the value severalfold. Single points in a second code, our DFT code, on the same structures gave most peak stresses within 2%, and all over 1 GPa within 6%. Where PBEsol's peak was estimated in the same way as HSE06's, as a test, it missed that functional's own by 1% at the median, but by over 10% in a few cases.", "peak_stress_GPa": {"r2SCAN": 14.2, "PBEsol": 11.4, "RPBE": 11.1, "HSE06": 15.2}, "agreement": "The methods span 4.1 GPa, or 32% of their mean size.", "strain_at_the_peak_percent": {"r2SCAN": 22.5, "PBEsol": 17.5, "RPBE": 22.5}, "how_the_path_ends": {"r2SCAN, PBEsol and RPBE": "The stress passes through a smooth peak."}, "earlier_instability": "In r²SCAN no tested phonon or long wave is clearly unstable at a strain of 20.0%, where the stress is 98% of its highest.", "peak_stress_over_modulus_under_this_load_r2SCAN": 0.101, "unstrained_crystal": {"space_group": "P6_3/mmc (194)", "conventional_cell_to_which_the_indices_refer": {"r2SCAN": {"a_ang": 4.0, "c_ang": 6.609, "gamma": 120.0}, "PBEsol": {"a_ang": 3.997, "c_ang": 6.593, "gamma": 120.0}, "RPBE": {"a_ang": 4.098, "c_ang": 6.754, "gamma": 120.0}}, "modulus_under_this_load_from_the_elastic_constants_r2SCAN_GPa": 140, "the_same_from_a_parabola_through_the_path's_first_three_points_r2SCAN_GPa": 142, "structure_r2SCAN": {"cell_ang": [[0.0, 0.0, 4.0], [0.0, -3.464, -2.0], [6.609, 0.0, 0.0]], "atoms_ang": ["Ge 0.010 -2.309 0.000", "Ge 3.314 -1.155 2.000", "Ge 2.482 -2.309 0.000", "Ge 5.787 -1.155 2.000"]}}, "path_r2SCAN": {"columns": ["strain_percent", "stress_GPa", "energy_meV_per_atom", "volume_change_percent", "strain_along_x_percent", "strain_along_y_percent", "the_Ge–Ge_bond_that_stretches_most_ang", "gap_eV"], "rows": ["0.0 | -0.01 | 0.0 | 0.0 | 0.0 | 0.0 | 2.455 | 0.08", "1.0 | 1.37 | 1.0 | 0.7 | -0.1 | -0.2 | 2.464 | 0.04", "2.5 | 3.29 | 6.0 | 1.6 | -0.2 | -0.6 | 2.479 | 0.08", "5.0 | 6.06 | 22.7 | 3.3 | -0.5 | -1.1 | 2.506 | 0.0", "7.5 | 8.36 | 48.3 | 4.8 | -0.7 | -1.8 | 2.533 | 0.0", "10.0 | 10.2 | 80.6 | 6.1 | -1.0 | -2.6 | 2.559 | 0.0", "12.5 | 11.6 | 118.1 | 7.3 | -1.3 | -3.4 | 2.583 | 0.0", "15.0 | 12.7 | 159.6 | 8.3 | -1.7 | -4.2 | 2.609 | 0.0", "17.5 | 13.5 | 203.5 | 9.0 | -2.2 | -5.1 | 2.633 | 0.0", "20.0 | 13.9 | 248.6 | 9.1 | -2.8 | -6.4 | 2.655 | 0.0", "22.5 | 14.2 | 294.0 | 9.2 | -3.2 | -8.0 | 2.678 | 0.0", "23.8 | 14.1 | 316.3 | 8.5 | -3.5 | -9.2 | 2.685 | 0.0", "24.4 | 13.8 | 327.1 | 8.0 | -3.5 | -10.0 | 2.687 | 0.0", "25.0 | 13.6 | 337.6 | 7.2 | -3.7 | -10.9 | 2.689 | 0.0"]}, "tests_of_stability_r2SCAN": {"columns": ["strain_percent", "lowest_phonon", "stiffness_of_the_softest_long_wave_GPa"], "rows": ["20.0 | 1.14 THz at q = (0, 0, 0.5) | 6.1"]}, "path_PBEsol_strain_percent_and_stress_GPa": "0.0 -0.02; 1.0 1.22; 2.5 2.94; 5.0 5.33; 7.5 7.35; 10.0 8.89; 12.5 10.1; 15.0 10.9; 17.5 11.4; 20.0 11.2", "path_RPBE_strain_percent_and_stress_GPa": "0.0 -0.01; 1.0 1.09; 2.5 2.57; 5.0 4.8; 7.5 6.63; 10.0 8.03; 12.5 9.12; 15.0 10.0; 17.5 10.7; 20.0 11.1; 22.5 11.1; 22.8 11.1; 23.1 11.0; 23.8 10.7; 25.0 10.4", "at_the_highest_stress_r2SCAN": {"space_group": "Cmcm (63)", "stresses_xx_yy_zz_yz_xz_xy_GPa_tension_positive": [0.0, -0.01, 14.2, 0.0, 0.0, 0.0], "bonds_in_the_cell_with_their_lengths_unstrained_and_here_ang": ["4 Ge–Ge: 2.45 to 2.68", "2 Ge–Ge: 2.45 to 2.48", "2 Ge–Ge: 2.47 to 2.48"], "structure": {"cell_ang": [[0.0, 0.0, 4.9], [0.0, -3.188, -2.45], [6.401, 0.0, 0.0]], "atoms_ang": ["Ge -0.036 -2.000 0.000", "Ge 3.164 -1.188 2.450", "Ge 2.449 -2.000 0.000", "Ge 5.649 -1.188 2.450"]}}, "gaps_there_on_HSE06's_mesh_eV": {"HSE06": 0.0, "r2SCAN": 0.0}, "run_times": ["r²SCAN relaxation of the crystal, in VASP (4 atoms): 521 s on 16 vCPUs (Intel Xeon).", "r²SCAN relaxations along the path, in VASP, 3 runs (4 atoms): 1,062 to 1,427 s each on 16 vCPUs (AMD EPYC).", "r²SCAN single point at the peak, and a trial of moments, in VASP (4 atoms): 372 s on 16 vCPUs (AMD EPYC).", "HSE06 single point at the peak, in VASP (4 atoms): 1,133 s on 32 vCPUs (AMD EPYC).", "r²SCAN single point at the peak, in VASP (4 atoms): 34 s on 16 vCPUs (AMD EPYC).", "r²SCAN phonons and stiffness of the unstrained crystal, in VASP (32 atoms): 9,203 s on 32 vCPUs (Intel Xeon).", "r²SCAN phonons and stiffness of the strained crystal, in VASP (32 atoms): 6,664 s on 32 vCPUs (AMD EPYC).", "PBEsol relaxation of the crystal, in VASP (4 atoms): 192 s on 16 vCPUs (AMD EPYC).", "PBEsol relaxations along the path, in VASP (4 atoms): 1,035 s on 16 vCPUs (Intel Xeon).", "RPBE relaxation of the crystal, in VASP (4 atoms): 97 s on 16 vCPUs (AMD EPYC).", "RPBE relaxations along the path, in VASP (4 atoms): 1,128 s on 16 vCPUs (Intel Xeon)."]}